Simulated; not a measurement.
{"material": "P4₂/mnm MgH₂(100) on Fddd RuGa₂(111)", "family": "junctions of semiconductors and insulators", "design": {"substrate": "RuGa2", "film": "MgH2", "fit": 1}, "method": "One abrupt interface between two stoichiometric slabs in vacuum, at 0 K, with the film strained to the substrate. Indices are on the axes of each space group's standard setting. Each crystal was relaxed beforehand in r²SCAN+rVV10 in VASP. The learned potential PET-MAD ranked its faces and endings, and with D3 chose the arrangement, and but for magnetic metals and some other magnets set the film's thinning and inner displacements and each slab's far face, which DFT holds as they are. r²SCAN+rVV10 in our DFT code (PAW, 480 eV, dipole correction) relaxed up to 6 Å on each side of the interface, and the same atoms of each slab alone, for up to three pairs of endings. The values are those of the pair with the highest work of separation less the cost of its two cuts, which is the potential's less what the bare slabs gain in DFT. Band edges are those of the unstrained bulk crystals in HSE06, plus any spin–orbit shift from r²SCAN in VASP, lined up by the atoms' potentials in each slab's middle, and followed to the interface along any field there.", "check_against_measurements": {"summary": "The valence offsets were compared with published measurements on 103 pairs, whatever face was measured, and the conduction offsets on 40, many of them derived from measured gaps. They were 0.91 and 0.93 eV off (root mean square). Half of the valence offsets were within 0.38 eV, but 19 missed by over 1 eV, and the worst by 3.9 eV. Sorted afterwards, those with a face that is said to be made neutral by a partly filled plane, or with a warning of a field, did no better than predicting no change, and those with a gap of over 6 eV were about 1.2 eV off. The work and the dipole are unchecked. About a fifth of the library was added after this comparison: most of its magnets, ordered alloys and semimetals, every crystal of over 24 atoms, and those with Pr, Nd or a noble gas.", "properties": {"valence offset": {"bar": "missed, with a mean error in a change of 0.92 eV, against a bar of 0.35 and 1.76 for predicting no change", "least_change_taken_as_resolved": "0.95 eV"}, "conduction offset": {"bar": "missed, with a mean error in a change of 0.70 eV, against a bar of 0.35 and 1.42 for predicting no change", "least_change_taken_as_resolved": "0.95 eV"}}}, "warnings": ["Nothing tests how far the two crystals would react in time, or whether this interface could be grown. Other faces, endings or oxygen contents can give very different values."], "caution": "Some of these results are doubtful; see the notes after them.", "substrate": {"formula": "RuGa2", "space_group": "Fddd", "lattice_lengths_A": [4.714, 8.158, 8.668], "face": "(111)", "cells_in_the_ending": 1, "outer_planes_before_relaxing": "Ga, RuGa at 1.1 Å, RuGa at 2.3 Å", "on_the_relaxed_bare_face": "each element's outermost atom lies at a depth of 0.0 Å for Ga and 1.1 Å for Ru", "hse06_gap_eV": 0.59, "r2scan_rvv10_gap_without_spin_orbit_coupling_eV": 0.28, "spin_orbit_coupling_included": true, "bare_ionisation_energy_eV": 4.24, "bare_electron_affinity_eV": 3.65}, "film": {"formula": "MgH2", "space_group": "P4_2/mnm", "lattice_lengths_A": [4.468, 4.468, 2.988], "face": "(100)", "cells_in_the_ending": 1, "outer_planes_before_relaxing": "H, Mg at 0.9 Å, H at 1.7 Å, H at 2.2 Å", "on_the_relaxed_bare_face": "each element's outermost atom lies at a depth of 0.0 Å for H and 1.0 Å for Mg", "note": "The lattice lengths are the unstrained crystal's, and the bare levels the strained film's.", "hse06_gap_eV": 4.88, "r2scan_rvv10_gap_without_spin_orbit_coupling_eV": 4.37, "spin_orbit_coupling_included": false, "bare_ionisation_energy_eV": 7.42, "bare_electron_affinity_eV": 2.54}, "fit": "5 cells of MgH₂(100) on 3 of RuGa₂(111), with [01-2] along [2-1-1], in 67.7 Å² and 243 atoms; the film is strained by +3.0% and −1.5% in the plane and −0.7% along its normal", "values": {"valence_offset_eV": -3.62, "conduction_offset_eV": 0.67, "work_of_separation_J_per_m2": 1.26, "shortest_distance_across_A": 1.65, "interface_dipole_eV": -0.44, "alignment": "straddling (type I), with the lower conduction edge in RuGa₂ and the higher valence edge in RuGa₂"}, "standard_errors": {"valence_offset_eV": 0.06, "conduction_offset_eV": 0.06, "interface_dipole_eV": 0.06}, "definitions": {"valence_offset_eV": "The film's valence edge less the substrate's.", "conduction_offset_eV": "The film's conduction edge less the substrate's.", "work_of_separation_J_per_m2": "The energy to part the interface into two relaxed slabs, with the film still strained.", "shortest_distance_across_A": "The shortest distance between an atom of the substrate and one of the film.", "interface_dipole_eV": "How far joining raises the film's levels against the substrate's, from where a common vacuum level puts them.", "standard_errors": "Rough allowances for tied endings, a field in a slab, charge in r²SCAN's bands or a semimetal's gap on the k-mesh. They aren't statistical, and leave out the method's own error."}, "search": ["the learned potential PET-MAD, with D3's dispersion, relaxed 32 placings, and has a work of separation of 1.43 J/m² for this one", "RuGa₂ ends, before relaxing and in one cell of its face, in Ga, RuGa at 1.1 Å, RuGa at 2.3 Å", "MgH₂ ends, before relaxing and in one cell of its face, in H, Mg at 0.9 Å, H at 1.7 Å, H at 2.2 Å"], "other_endings": [], "bonding": "shortest distance across 1.65 Å (H–Ga, the film's atom first); contacts within 1.17 times their covalent radii and 0.7 Å of both atoms' shortest: H–Ga 3.0 per nm² at 1.65–1.70 Å, H–Ru 4.4 per nm² at 1.65–1.71 Å, Mg–Ga 5.9 per nm² at 2.67–3.06 Å", "structure": {"cell_A": [[5.89, 4.791, 0.0], [-8.242, 4.791, 0.0], [0.0, 0.0, 56.0]], "symbols": "Ga Ga Ru Ru Ga Ga Ga Ga Ru Ru Ga Ga Ga Ga Ru Ru Ga Ga Ga Ga Ru Ru Ga Ga Ga Ga Ru Ru Ga Ga Ga Ga Ru Ru Ga Ga Ga Ga Ru Ru Ga Ga Ga Ga Ru Ru Ga Ga Ga Ga Ru Ru Ga Ga Ga Ga Ru Ru Ga Ga Ga Ga Ru Ru Ga Ga Ga Ga Ru Ru Ga Ga Ga Ga Ru Ru Ga Ga Ga Ga Ru Ru Ga Ga Ga Ga Ru Ru Ga Ga Ga Ga Ru Ru Ga Ga Ga Ga Ru Ru Ga Ga Ga Ga Ru Ru Ga Ga H Mg H H Mg H H Mg H H Mg H H Mg H H Mg H H Mg H H Mg H H Mg H H Mg H H Mg H H Mg H H Mg H H Mg H H Mg H H Mg H H Mg H H Mg H H Mg H H Mg H H Mg H H Mg H H Mg H H Mg H H Mg H H Mg H H Mg H H Mg H H Mg H H Mg H H Mg H H Mg H H Mg H H Mg H H Mg H H Mg H H Mg H H Mg H H Mg H H Mg H H Mg H H Mg H H Mg H H Mg H H Mg H", "substrate_atoms": 108, "positions_from_the_learned_potential_A": [[-1.15, 7.9, 7.01], [0.32, 5.32, 7.6], [-4.69, 2.87, 8.04], [-7.04, 4.74, 9.08], [-1.14, 6.94, 9.32], [-4.7, 4.22, 10.16], [1.23, 6.45, 10.51], [-1.14, 8.41, 11.43], [-1.15, 5.86, 11.77], [-4.7, 3.03, 12.66], [1.17, 5.29, 12.96], [-1.18, 7.25, 13.88], [-5.86, 4.7, 14.21], [1.21, 6.66, 15.13], [-2.34, 8.92, 15.43], [-1.17, 6.09, 16.35], [-5.9, 3.55, 16.65], [1.17, 5.51, 17.58], [-2.33, 7.75, 17.9], [-1.15, 4.92, 18.82], [0.01, 7.18, 19.12], [-2.35, 9.14, 20.05], [-2.36, 6.6, 20.34], [-5.9, 3.77, 21.27], [0.03, 6.01, 21.59], [-2.33, 7.97, 22.52], [-2.35, 5.44, 22.82], [0.0, 7.39, 23.71], [-0.03, 4.88, 24.05], [-2.36, 6.8, 24.95], [-7.07, 4.25, 25.26], [0.02, 6.24, 26.32], [-4.71, 3.69, 26.39], [-2.36, 5.61, 27.5], [-1.4, 7.91, 27.75], [-0.27, 4.59, 28.58], [2.38, 3.11, 7.01], [-4.39, 5.32, 7.6], [-3.51, 7.66, 8.04], [2.38, 4.74, 9.08], [2.39, 2.15, 9.32], [4.73, 4.22, 10.16], [-3.48, 6.45, 10.51], [2.39, 3.62, 11.43], [-5.86, 5.86, 11.77], [-3.52, 7.82, 12.66], [-3.54, 5.29, 12.96], [2.35, 2.46, 13.88], [3.56, 4.7, 14.21], [-3.5, 6.66, 15.13], [1.19, 4.13, 15.43], [-5.88, 6.09, 16.35], [3.53, 3.55, 16.65], [-3.54, 5.51, 17.58], [1.2, 2.96, 17.9], [-5.86, 4.92, 18.82], [-4.7, 7.18, 19.12], [1.19, 4.35, 20.05], [1.17, 1.81, 20.34], [3.52, 3.77, 21.27], [-4.69, 6.01, 21.59], [1.2, 3.18, 22.52], [-7.06, 5.44, 22.82], [-4.71, 7.4, 23.71], [-4.74, 4.87, 24.03], [1.15, 2.0, 24.94], [2.35, 4.27, 25.27], [-4.69, 6.24, 26.23], [-3.55, 8.49, 26.4], [-7.04, 5.61, 27.48], [2.2, 3.1, 27.68], [-4.92, 4.77, 28.55], [-2.33, 3.11, 7.01], [-0.86, 0.53, 7.6], [0.02, 2.87, 8.04], [-2.33, 4.74, 9.08], [-2.32, 2.15, 9.32], [0.02, 4.22, 10.16], [0.05, 1.66, 10.51], [-2.32, 3.62, 11.43], [3.56, 5.86, 11.77], [0.01, 3.03, 12.66], [-0.01, 0.5, 12.96], [-2.36, 2.46, 13.88], [-1.15, 4.7, 14.21], [0.03, 1.87, 15.13], [-3.52, 4.13, 15.43], [3.54, 6.09, 16.35], [-1.19, 3.55, 16.65], [-0.01, 0.72, 17.58], [-3.51, 2.96, 17.9], [3.56, 4.92, 18.82], [-1.17, 2.39, 19.12], [-3.53, 4.35, 20.05], [2.35, 6.6, 20.34], [-1.19, 3.77, 21.27], [-1.15, 1.22, 21.59], [-3.51, 3.18, 22.52], [2.36, 5.44, 22.82], [-1.18, 2.6, 23.7], [4.68, 4.88, 24.06], [2.34, 6.8, 24.95], [-2.36, 4.26, 25.24], [-1.15, 1.42, 26.35], [-0.01, 3.68, 26.37], [2.31, 5.59, 27.65], [-2.55, 3.11, 27.67], [4.5, 4.55, 28.74], [2.16, 2.95, 48.99], [1.27, 1.64, 48.01], [-3.22, 7.15, 47.18], [-5.76, 6.18, 46.59], [-4.49, 7.4, 45.76], [-3.98, 5.77, 44.89], [2.39, 2.89, 44.41], [1.16, 1.66, 43.56], [-3.13, 7.12, 42.7], [-5.72, 6.16, 42.21], [-4.49, 7.4, 41.35], [-3.97, 5.77, 40.48], [2.39, 2.9, 39.99], [1.16, 1.66, 39.13], [-3.13, 7.12, 38.26], [-5.72, 6.16, 37.78], [-4.49, 7.4, 36.91], [-3.97, 5.77, 36.04], [2.39, 2.9, 35.56], [1.16, 1.66, 34.74], [-3.14, 7.11, 33.89], [-5.74, 6.13, 33.34], [-4.53, 7.39, 32.65], [-3.93, 5.87, 31.59], [2.4, 2.84, 31.11], [1.17, 1.7, 30.2], [-3.4, 6.16, 28.7], [-1.61, 6.78, 48.99], [-2.5, 5.47, 48.01], [1.25, 6.19, 47.18], [-1.28, 5.22, 46.59], [-0.01, 6.45, 45.76], [0.49, 4.81, 44.89], [-1.38, 6.73, 44.41], [-2.61, 5.49, 43.56], [1.35, 6.16, 42.7], [-1.24, 5.2, 42.21], [-0.01, 6.44, 41.35], [0.51, 4.81, 40.48], [-1.38, 6.73, 39.99], [-2.61, 5.49, 39.13], [1.35, 6.16, 38.26], [-1.24, 5.2, 37.78], [-0.01, 6.44, 36.91], [0.51, 4.81, 36.04], [-1.38, 6.73, 35.56], [-2.61, 5.48, 34.73], [1.34, 6.19, 33.87], [-1.29, 5.19, 33.3], [-0.03, 6.44, 32.59], [0.57, 4.88, 31.68], [-1.41, 6.76, 31.11], [-2.54, 5.44, 30.32], [1.38, 5.95, 29.04], [2.87, 5.82, 48.99], [1.98, 4.51, 48.01], [-0.16, 0.44, 47.18], [3.19, 4.26, 46.59], [4.46, 5.49, 45.76], [-3.28, 8.65, 44.89], [3.1, 5.77, 44.41], [1.87, 4.53, 43.56], [-0.07, 0.42, 42.7], [3.23, 4.25, 42.21], [4.46, 5.49, 41.35], [-3.26, 8.65, 40.48], [3.1, 5.77, 39.99], [1.87, 4.53, 39.13], [-0.07, 0.42, 38.26], [3.23, 4.25, 37.78], [4.46, 5.49, 36.91], [-3.26, 8.65, 36.04], [3.1, 5.77, 35.56], [1.84, 4.54, 34.74], [-0.07, 0.44, 33.86], [3.14, 4.26, 33.37], [4.42, 5.51, 32.62], [-3.32, 8.63, 31.89], [3.05, 5.81, 31.28], [2.02, 4.52, 30.42], [0.09, 1.25, 28.65], [-6.79, 4.87, 48.99], [-1.79, 8.35, 48.01], [-3.93, 4.27, 47.18], [-0.58, 8.1, 46.59], [-5.19, 4.53, 45.76], [-4.69, 2.9, 44.89], [-6.56, 4.81, 44.41], [-1.9, 8.36, 43.56], [-3.83, 4.25, 42.7], [-0.53, 8.08, 42.21], [-5.2, 4.53, 41.35], [-4.68, 2.9, 40.48], [-6.56, 4.81, 39.99], [-1.9, 8.36, 39.13], [-3.83, 4.25, 38.26], [-0.53, 8.08, 37.78], [-5.2, 4.53, 36.91], [-4.68, 2.9, 36.04], [-6.56, 4.81, 35.56], [-1.9, 8.37, 34.73], [-3.83, 4.25, 33.8], [-0.6, 8.11, 33.29], [-5.17, 4.52, 32.47], [-4.74, 2.81, 31.61], [-6.59, 4.89, 31.15], [-2.01, 8.45, 30.64], [-4.38, 4.27, 30.01], [-2.32, 3.91, 48.99], [-3.21, 2.6, 48.01], [0.54, 3.32, 47.18], [-1.99, 2.35, 46.59], [-0.72, 3.57, 45.76], [-0.22, 1.94, 44.89], [-2.09, 3.85, 44.41], [-3.31, 2.61, 43.56], [0.64, 3.29, 42.7], [-1.95, 2.33, 42.21], [-0.72, 3.57, 41.35], [-0.2, 1.94, 40.48], [-2.08, 3.85, 39.99], [-3.31, 2.61, 39.13], [0.64, 3.29, 38.26], [-1.95, 2.33, 37.78], [-0.72, 3.57, 36.91], [-0.2, 1.94, 36.04], [-2.08, 3.85, 35.56], [-3.31, 2.63, 34.73], [0.65, 3.27, 33.81], [-1.93, 2.38, 33.35], [-0.67, 3.56, 32.47], [-0.26, 1.88, 31.5], [-2.13, 3.78, 31.09], [-3.37, 2.53, 30.32], [0.25, 3.67, 29.87]], "relaxed_positions_A": [[-1.15, 7.9, 7.01], [0.32, 5.32, 7.6], [-4.69, 2.87, 8.04], [-7.04, 4.74, 9.08], [-1.14, 6.94, 9.32], [-4.7, 4.22, 10.16], [1.23, 6.45, 10.51], [-1.14, 8.41, 11.43], [-1.15, 5.86, 11.77], [-4.7, 3.03, 12.66], [1.17, 5.29, 12.96], [-1.18, 7.25, 13.88], [-5.86, 4.7, 14.21], [1.21, 6.66, 15.13], [-2.34, 8.92, 15.43], [-1.17, 6.09, 16.35], [-5.9, 3.55, 16.65], [1.17, 5.51, 17.58], [-2.33, 7.75, 17.9], [-1.15, 4.92, 18.82], [0.01, 7.18, 19.12], [-2.35, 9.14, 20.05], [-2.36, 6.6, 20.34], [-5.9, 3.77, 21.27], [0.03, 6.01, 21.59], [-2.33, 7.97, 22.52], [-2.35, 5.44, 22.82], [0.01, 7.4, 23.73], [-0.0, 4.89, 24.05], [-2.35, 6.84, 24.93], [-7.03, 4.27, 25.27], [0.06, 6.25, 26.34], [-4.67, 3.7, 26.39], [-2.36, 5.6, 27.56], [-1.39, 7.93, 27.77], [-0.25, 4.6, 28.58], [2.38, 3.11, 7.01], [-4.39, 5.32, 7.6], [-3.51, 7.66, 8.04], [2.38, 4.74, 9.08], [2.39, 2.15, 9.32], [4.73, 4.22, 10.16], [-3.48, 6.45, 10.51], [2.39, 3.62, 11.43], [-5.86, 5.86, 11.77], [-3.52, 7.82, 12.66], [-3.54, 5.29, 12.96], [2.35, 2.46, 13.88], [3.56, 4.7, 14.21], [-3.5, 6.66, 15.13], [1.19, 4.13, 15.43], [-5.88, 6.09, 16.35], [3.53, 3.55, 16.65], [-3.54, 5.51, 17.58], [1.2, 2.96, 17.9], [-5.86, 4.92, 18.82], [-4.7, 7.18, 19.12], [1.19, 4.35, 20.05], [1.17, 1.81, 20.34], [3.52, 3.77, 21.27], [-4.69, 6.01, 21.59], [1.2, 3.18, 22.52], [-7.06, 5.44, 22.82], [-4.7, 7.41, 23.72], [-4.72, 4.88, 24.02], [1.18, 2.02, 24.92], [2.38, 4.3, 25.27], [-4.64, 6.24, 26.22], [-3.52, 8.5, 26.42], [-7.02, 5.63, 27.5], [2.25, 3.11, 27.64], [-4.92, 4.75, 28.55], [-2.33, 3.11, 7.01], [-0.86, 0.53, 7.6], [0.02, 2.87, 8.04], [-2.33, 4.74, 9.08], [-2.32, 2.15, 9.32], [0.02, 4.22, 10.16], [0.05, 1.66, 10.51], [-2.32, 3.62, 11.43], [3.56, 5.86, 11.77], [0.01, 3.03, 12.66], [-0.01, 0.5, 12.96], [-2.36, 2.46, 13.88], [-1.15, 4.7, 14.21], [0.03, 1.87, 15.13], [-3.52, 4.13, 15.43], [3.54, 6.09, 16.35], [-1.19, 3.55, 16.65], [-0.01, 0.72, 17.58], [-3.51, 2.96, 17.9], [3.56, 4.92, 18.82], [-1.17, 2.39, 19.12], [-3.53, 4.35, 20.05], [2.35, 6.6, 20.34], [-1.19, 3.77, 21.27], [-1.15, 1.22, 21.59], [-3.51, 3.18, 22.52], [2.36, 5.44, 22.82], [-1.17, 2.61, 23.72], [4.71, 4.89, 24.06], [2.36, 6.84, 24.91], [-2.32, 4.29, 25.25], [-1.1, 1.42, 26.36], [0.04, 3.7, 26.37], [2.31, 5.58, 27.75], [-2.52, 3.11, 27.64], [4.52, 4.49, 28.78], [2.11, 2.89, 49.13], [1.23, 1.58, 48.15], [-3.27, 7.09, 47.32], [-5.8, 6.12, 46.74], [-4.53, 7.34, 45.91], [-4.03, 5.71, 45.03], [2.34, 2.83, 44.55], [1.12, 1.6, 43.7], [-3.17, 7.06, 42.84], [-5.76, 6.1, 42.35], [-4.53, 7.34, 41.49], [-4.01, 5.71, 40.62], [2.35, 2.84, 40.13], [1.12, 1.6, 39.27], [-3.17, 7.06, 38.4], [-5.76, 6.1, 37.92], [-4.53, 7.34, 37.05], [-4.01, 5.71, 36.18], [2.35, 2.84, 35.7], [1.12, 1.59, 34.83], [-3.2, 7.04, 34.02], [-5.75, 6.06, 33.46], [-4.56, 7.33, 32.69], [-3.94, 5.79, 31.68], [2.37, 2.78, 31.16], [1.13, 1.61, 30.17], [-3.42, 6.22, 28.69], [-1.65, 6.72, 49.13], [-2.54, 5.41, 48.15], [1.21, 6.13, 47.32], [-1.33, 5.16, 46.74], [-0.06, 6.39, 45.91], [0.45, 4.75, 45.03], [-1.42, 6.67, 44.55], [-2.65, 5.43, 43.7], [1.31, 6.1, 42.84], [-1.29, 5.14, 42.35], [-0.06, 6.38, 41.49], [0.46, 4.75, 40.62], [-1.42, 6.67, 40.13], [-2.65, 5.43, 39.27], [1.31, 6.1, 38.4], [-1.29, 5.14, 37.92], [-0.06, 6.38, 37.05], [0.46, 4.75, 36.18], [-1.42, 6.67, 35.7], [-2.64, 5.42, 34.82], [1.3, 6.12, 33.98], [-1.3, 5.12, 33.43], [-0.05, 6.38, 32.63], [0.55, 4.8, 31.76], [-1.45, 6.7, 31.23], [-2.53, 5.4, 30.29], [1.29, 6.0, 29.06], [2.82, 5.76, 49.13], [1.93, 4.45, 48.15], [-0.21, 0.38, 47.32], [3.15, 4.2, 46.74], [4.42, 5.43, 45.91], [-3.32, 8.59, 45.03], [3.05, 5.71, 44.55], [1.83, 4.47, 43.7], [-0.11, 0.36, 42.84], [3.19, 4.19, 42.35], [4.42, 5.43, 41.49], [-3.31, 8.59, 40.62], [3.05, 5.71, 40.13], [1.83, 4.47, 39.27], [-0.11, 0.36, 38.4], [3.19, 4.19, 37.92], [4.42, 5.43, 37.05], [-3.31, 8.59, 36.18], [3.05, 5.71, 35.7], [1.8, 4.47, 34.83], [-0.12, 0.39, 34.0], [3.13, 4.19, 33.49], [4.39, 5.46, 32.66], [-3.24, 8.55, 32.13], [2.98, 5.78, 31.38], [2.04, 4.47, 30.38], [0.05, 1.37, 28.54], [-6.84, 4.8, 49.13], [-1.83, 8.29, 48.15], [-3.98, 4.21, 47.32], [-0.62, 8.04, 46.74], [-5.24, 4.47, 45.91], [-4.74, 2.84, 45.03], [-6.61, 4.75, 44.55], [-1.94, 8.3, 43.7], [-3.88, 4.19, 42.84], [-0.58, 8.02, 42.35], [-5.24, 4.47, 41.49], [-4.72, 2.84, 40.62], [-6.6, 4.75, 40.13], [-1.94, 8.3, 39.27], [-3.88, 4.19, 38.4], [-0.58, 8.02, 37.92], [-5.24, 4.47, 37.05], [-4.72, 2.84, 36.18], [-6.6, 4.75, 35.7], [-1.95, 8.31, 34.81], [-3.87, 4.18, 33.91], [-0.59, 8.05, 33.44], [-5.19, 4.46, 32.5], [-4.77, 2.76, 31.68], [-6.66, 4.82, 31.25], [-2.09, 8.39, 30.69], [-4.4, 4.2, 30.01], [-2.36, 3.85, 49.13], [-3.25, 2.54, 48.15], [0.5, 3.26, 47.32], [-2.03, 2.29, 46.74], [-0.76, 3.51, 45.91], [-0.26, 1.88, 45.03], [-2.13, 3.79, 44.55], [-3.36, 2.55, 43.7], [0.6, 3.23, 42.84], [-1.99, 2.27, 42.35], [-0.77, 3.51, 41.49], [-0.25, 1.88, 40.62], [-2.13, 3.79, 40.13], [-3.36, 2.55, 39.27], [0.6, 3.23, 38.4], [-1.99, 2.27, 37.92], [-0.77, 3.51, 37.05], [-0.25, 1.88, 36.18], [-2.13, 3.79, 35.7], [-3.35, 2.56, 34.82], [0.61, 3.21, 33.93], [-1.95, 2.33, 33.48], [-0.7, 3.5, 32.5], [-0.28, 1.82, 31.6], [-2.17, 3.73, 31.14], [-3.41, 2.48, 30.26], [0.25, 3.61, 29.87]], "largest_force_eV_per_A": 0.076}, "notes_on_the_results": {"warnings": ["The slab of RuGa₂ carries a field, by which its levels are put 0.37 eV lower at the interface than in its middle. The values are less sure for that.", "Alone, the slab of RuGa₂ has states deep in its gap, as a face that isn't fully reconstructed does. Its bare levels, the dipole and the work may therefore be far from a real surface's, and so may the line-up where the crystals hardly bond.", "The joined cell has next to no gap in r²SCAN, so the offsets depend on how the states there are filled.", "The joined cell has rearranged, moving an atom of H in MgH₂ by 1.4 Å, and another search could end elsewhere.", "The crystals have begun to react or mix, and the values include that. These atoms have lost at least half of their shortest bonds to their own crystal, and are bonded to the other: 2 H of MgH₂ (from Mg to Ru)."]}, "run_times": ["structure search with the learned potential PET-MAD and D3 (243 atoms): 595 s on 16 vCPUs (AMD EPYC).", "r²SCAN+rVV10 potentials and edges of a bulk crystal in our DFT code, 2 runs (6 atoms): 4 to 5 s each on 16 vCPUs (AMD EPYC).", "HSE06 band edges of a bulk crystal in our DFT code, 2 runs (6 atoms): 4 to 21 s each on 16 vCPUs (AMD EPYC).", "r²SCAN+rVV10 relaxation of a slab in our DFT code, 3 runs (108 to 243 atoms): 105 to 660 s each on 16 vCPUs (AMD EPYC, Intel Xeon).", "r²SCAN+rVV10 single point of a slab in our DFT code (243 atoms): 356 s on 60 vCPUs (Intel Xeon).", "r²SCAN+rVV10 single point of a slab in our DFT code, 2 runs (108 to 135 atoms): 193 to 328 s each on 16 vCPUs (Intel Xeon)."]}